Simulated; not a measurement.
{"title": "Diffusion of Cl through ordered TiTaN₂, as an interstitial", "series": ["Cl in conducting nitrides, between the sites", "Light impurities in ordered TiTaN₂, between the sites"], "method": "Plane-wave PAW DFT in VASP 6.6.1, in a neutral periodic cell of the ideal crystal, of fixed size, with no spin–orbit coupling. The supercells have no spin, though PBEsol tested the guest's main structures for a moment. The learned potentials PET-OMat-S 1.0 and PET-MAD-S 1.6 proposed structures and shaped the optimiser's steps, and give none of the values. r²SCAN relaxed them with quicker settings: a coarse 2×2×2 k-mesh, a smearing of 0.2 eV, a cutoff of 400 eV, and softer PAW datasets, some with fewer semicore shells. Those also gave the guest's force constants, by central differences with the host held still. Its final energies are single points at 500 eV, with the recommended or harder datasets, on a 5×5×5 mesh in the coarse mesh's density (Harris's energy), extrapolated from a smearing of 0.1 eV to none. For those each structure was given any symmetry that it had within 0.1 Å, and stretched to those datasets' lattice, which was relaxed at 800 eV. r²SCAN+rVV10, PBEsol and RPBE gave single points at those structures on the coarse mesh, stretched to each one's own lattice (for r²SCAN+rVV10 only to first order, by the pressure), and take r²SCAN's correction for the mesh and its force constants. Each relaxed its own gases and elements.", "search": "Between them the potentials found 72 forms and tried 312 paths. r²SCAN's runs on those that could matter numbered 108 for single points, 12 for relaxations and 12 for searches for saddles. Each new saddle that converged was followed down to its ends. Twenty random cases were searched again, harder and from another seed but with the same potentials. They gave no path that was over 0.02 eV (1%) lower. The guest may push out a host atom that stays near, but the crystal has no other defect. In a real film, grain boundaries are often much faster than the lattice.", "definitions": "A migration barrier is the highest saddle of the lowest path found on which the guest can travel without end in those directions, over its lowest form. Directions are on the conventional cell's three axes. The diffusivity is a lone interstitial's, from harmonic transition-state theory for each hop found, summed over the crystal's network of them. It counts only the guest's own vibrations, and leaves out the host's, tunnelling, recrossing, expansion, melting and changes of phase. The theory fails where a barrier is under a few kT, and an error of 0.1 eV is 0.75 decades at 400 °C. The activation energy and D₀ are those of the tangent to ln D against 1/kT. The permeability is the interstitials' steady flux times a film's thickness, with 1 bar of each named gas on one side and no guest on the other. It assumes a dilute solution, surfaces in equilibrium with the gases, and that no compound of the guest forms, so under a reactive gas it's only a coefficient, to be scaled down to the guest's real activity. A relaxation volume is the defect's swelling of the crystal at a fixed shape: the rise in the cell's pressure times its volume, over the bulk modulus for an even scaling of the perfect crystal. A free crystal's can differ much where the crystal is anisotropic or its atoms shift under pressure, and a small one even in sign. The strain energy is roughly what the even swelling would release, and hasn't been taken off.", "known_errors": "We found no sound measurement for this sort of guest and host, so these values are unchecked. In tests, a still finer mesh moved barriers by up to 0.04 eV (3%) in eight cases, harder datasets at 600 eV by up to 0.01 eV (1%) in six, and a self-consistent density by as much in five. The fine mesh's own correction can be 0.2 eV (about 10%), so the path that the coarse one chose may not be quite the lowest. The cell's size wasn't tested. Relaxation volumes come from the coarse mesh, and were up to 12% off for five interstitials, and probably about 20% for copper's vacancy, though one doubtful test gave 50%. A hop that seemed to lie well under the highest had only one single point, which can miss its top.", "doubts": ["Some of these results are doubtful; see the notes after them."], "host": {"name": "ordered TiTaN₂", "structure": "rock salt with its two metals in the γ-LiFeO₂ order, as a model of the random alloy", "space_group": "I4_1/amd (141)", "r²SCAN lattice constants, Å": [4.325, 4.325, 8.662], "r²SCAN bulk modulus, under a uniform stretch with no relaxation, GPa": 323, "supercell": "128 sites, about 12 Å or more from their images", "formation energy, eV per atom": {"r²SCAN": -1.48, "r²SCAN+rVV10": -1.56, "PBEsol": -1.53, "RPBE": -1.12}, "r²SCAN mean Bader charges, e": {"Ti": 1.72, "Ta": 2.0, "N": -1.86}}, "traps": "In r²SCAN, the N vacancy binds this guest by 4.82 eV. In r²SCAN, the Ta vacancy binds this guest by 2.12 eV. That vacancy isn't a plain one: when alone a host atom takes another element's site, and with the guest a host atom takes another element's site. In r²SCAN, the Ti vacancy binds this guest by 2.11 eV. With vacancies in equilibrium, r²SCAN has at most about 10^-22 of the guests as interstitials at 400 °C. So a measured diffusivity would be that much lower, unless the guest moves faster with vacancies, which wasn't calculated. Such traps lower the effective diffusivity, but not the steady permeation by interstitials.", "values": {"migration barrier within the (0 0 1) plane, eV": {"static": {"r²SCAN": 2.46, "r²SCAN+rVV10": 2.48, "PBEsol": 2.47, "RPBE": 2.25}, "with zero-point energies": {"r²SCAN": 2.48, "r²SCAN+rVV10": 2.49, "PBEsol": 2.49, "RPBE": 2.27}}, "migration barrier in all three dimensions, eV": {"static": {"r²SCAN": 2.46, "r²SCAN+rVV10": 2.48, "PBEsol": 2.47, "RPBE": 2.26}, "with zero-point energies": {"r²SCAN": 2.48, "r²SCAN+rVV10": 2.5, "PBEsol": 2.49, "RPBE": 2.27}}, "agreement": "r²SCAN, r²SCAN+rVV10, PBEsol and RPBE put the lowest static barrier from 2.25 to 2.48 eV, a spread of 9% of r²SCAN's value.", "diffusivity": {"log₁₀ D, with D in m²/s": {"100 °C": {"r²SCAN": -40.9, "r²SCAN+rVV10": -41.2, "PBEsol": -41.1, "RPBE": -38.0}, "400 °C": {"r²SCAN": -26.1, "r²SCAN+rVV10": -26.3, "PBEsol": -26.2, "RPBE": -24.5}, "800 °C": {"r²SCAN": -19.3, "r²SCAN+rVV10": -19.4, "PBEsol": -19.4, "RPBE": -18.3}}, "activation energy at 400 °C, eV": {"r²SCAN": 2.44, "r²SCAN+rVV10": 2.46, "PBEsol": 2.46, "RPBE": 2.23}, "log₁₀ D₀ at 400 °C, with D₀ in m²/s": {"r²SCAN": -7.8, "r²SCAN+rVV10": -7.8, "PBEsol": -7.8, "RPBE": -7.8}}, "log₁₀ of the permeability, in atoms m⁻¹ s⁻¹": {"under Cl₂": {"100 °C": {"r²SCAN": -111.2, "r²SCAN+rVV10": -111.1, "PBEsol": -120.5, "RPBE": -114.8}, "400 °C": {"r²SCAN": -54.0, "r²SCAN+rVV10": -54.0, "PBEsol": -59.2, "RPBE": -56.0}, "800 °C": {"r²SCAN": -27.5, "r²SCAN+rVV10": -27.4, "PBEsol": -30.7, "RPBE": -28.7}}, "under HCl and H₂": {"100 °C": {"r²SCAN": -124.5, "r²SCAN+rVV10": -124.3, "PBEsol": -133.3, "RPBE": -127.2}, "400 °C": {"r²SCAN": -61.6, "r²SCAN+rVV10": -61.5, "PBEsol": -66.5, "RPBE": -63.1}, "800 °C": {"r²SCAN": -32.4, "r²SCAN+rVV10": -32.3, "PBEsol": -35.4, "RPBE": -33.3}}}}, "the lowest form, in r²SCAN": {"form": "The guest is on a site of N, 0.08 Å from its centre. Site with no atom of its own within 0.7 Å: N (3.0 Å from the guest). An atom of N (2.8 Å from the guest) lies off the sites, or shares one. An atom of N (3.2 Å from the guest) lies off the sites, or shares one.", "guest's nearest atoms' distances, Å": {"Ti": [2.45, 2.47, 2.49], "Ta": [2.5, 2.53, 2.55], "N": [2.85, 2.91, 2.93, 2.99, 3.02, 3.03, 3.04, 3.05, 3.05, 3.11, 3.11, 3.15]}, "guest's Bader charge, e": -0.82, "guest's Bader volume, Å³": 15.7, "quanta of the guest's vibrations, meV": [35, 37, 41], "relaxation volume, Å³": 24.2, "strain energy of the fixed cell, eV": 0.45, "atoms around the guest (x y z from it, Å)": "Ti -0.34 -0.05 2.43; Ti -0.03 2.47 -0.10; Ti -0.05 -2.49 -0.08; Ta 2.49 -0.06 -0.24; Ta -2.52 -0.01 -0.15; Ta -0.06 -0.01 -2.55; N 1.56 0.41 2.35; N 0.03 -2.10 2.01; N 2.09 2.06 -0.04; N -0.17 2.17 2.05; N 2.11 -2.16 -0.17; N -2.18 2.11 -0.09; N -0.05 2.11 -2.19; N -0.06 -2.13 -2.18; N -2.18 -2.13 -0.08; N -2.34 0.00 2.04; N 2.05 0.00 -2.34; N -2.18 -0.01 -2.27; N 2.58 -0.39 1.93"}, "the highest saddle for travel within the (0 0 1) plane, in r²SCAN": {"on a hop in which": "the guest moves 1.72 Å and an atom of N moves 1.61 Å", "form": "The guest lies 1.38 Å from the nearest site, which is one of Ti. Sites with no atom of their own within 0.7 Å: N (1.4 Å from the guest), Ti (1.4 Å from the guest). An atom of Ti (2.1 Å from the guest) lies off the sites, or shares one. An atom of N (2.2 Å from the guest) lies off the sites, or shares one.", "guest's nearest atoms' distances, Å": {"Ti": [2.14, 2.29], "N": [2.18, 2.36, 2.38, 2.56], "Ta": [2.3, 2.3]}, "guest's Bader charge, e": -0.72, "guest's Bader volume, Å³": 12.9, "quanta of the guest's vibrations, meV": [45, 56, 61], "relaxation volume, Å³": 26.7, "strain energy of the fixed cell, eV": 0.56, "atoms around the guest (x y z from it, Å)": "Ti 1.60 0.98 1.03; N -1.58 1.03 1.09; Ti 1.09 -1.41 -1.44; Ta -1.16 -1.86 0.68; Ta -1.14 0.66 -1.89; N 1.12 0.71 -1.95; N 1.09 -2.01 0.64; N -1.15 -1.62 -1.62; N 1.06 2.88 0.66; Ti -1.13 0.58 2.89; N 1.10 0.67 2.90; Ta -1.12 2.92 0.62; Ti 1.15 2.72 -1.49; Ta 1.14 -1.53 2.71; N -1.05 2.76 -1.56; N -1.03 -1.53 2.81; Ti -3.37 0.65 0.65"}, "path": {"about": "These hops can be repeated without end, with any steps between forms that differ by under 0.35 Å, which are taken to have no barrier and aren't listed. Energies here are r²SCAN's with the quicker settings, which can be 0.1 eV or more off, over form A, which is the lowest. A form with no energy wasn't fully relaxed in DFT, and its shape may be a learned potential's.", "forms": {"A": {"energy, eV": 0.0, "form": "The guest is on a site of N, 0.08 Å from its centre. Site with no atom of its own within 0.7 Å: N (3.0 Å from the guest). An atom of N (2.8 Å from the guest) lies off the sites, or shares one. An atom of N (3.2 Å from the guest) lies off the sites, or shares one.", "guest's nearest atoms' distances, Å": {"Ti": [2.45, 2.47, 2.49], "Ta": [2.5, 2.53, 2.55], "N": [2.85, 2.91, 2.93, 2.99, 3.02, 3.03, 3.04, 3.05, 3.05, 3.11, 3.11, 3.15]}}, "B": {"energy, eV": 0.37, "form": "The guest is on a site of N, 0.16 Å from its centre. An atom of N (3.0 Å from the guest) lies off the sites, or shares one.", "guest's nearest atoms' distances, Å": {"Ti": [2.42, 2.47, 2.54], "Ta": [2.48, 2.53, 2.62], "N": [2.93, 3.0, 3.03, 3.04, 3.04, 3.05, 3.07, 3.09, 3.09, 3.14, 3.14]}}, "C": {"energy, eV": 0.03, "form": "The guest is on a site of N, 0.12 Å from its centre. Site with no atom of its own within 0.7 Å: N (2.9 Å from the guest). An atom of N (3.0 Å from the guest) lies off the sites, or shares one. An atom of N (3.0 Å from the guest) lies off the sites, or shares one.", "guest's nearest atoms' distances, Å": {"Ti": [2.44, 2.47, 2.55], "Ta": [2.48, 2.48, 2.57], "N": [2.93, 2.94, 2.95, 3.01, 3.02, 3.03, 3.03, 3.08, 3.08, 3.08, 3.1, 3.1, 3.12]}}, "D": {"energy, eV": 0.1, "form": "The guest is on a site of N, 0.08 Å from its centre. Site with no atom of its own within 0.7 Å: N (2.9 Å from the guest). An atom of N (2.8 Å from the guest) lies off the sites, or shares one. An atom of N (3.2 Å from the guest) lies off the sites, or shares one.", "guest's nearest atoms' distances, Å": {"Ti": [2.46, 2.48, 2.51], "Ta": [2.48, 2.49, 2.56], "N": [2.82, 2.95, 2.96, 2.97, 3.03, 3.04, 3.04, 3.05, 3.09, 3.09, 3.11, 3.11, 3.19]}}, "E": {"energy, eV": null, "form": "The guest is on a site of N, 0.46 Å from its centre. An atom of N (2.3 Å from the guest) lies off the sites, or shares one.", "guest's nearest atoms' distances, Å": {"Ti": [2.22, 2.58, 2.79], "N": [2.28, 2.7, 2.71, 2.82, 2.88], "Ta": [2.34, 2.35, 2.57]}}, "F": {"energy, eV": null, "form": "The guest lies 1.61 Å from the nearest site, which is one of N.", "guest's nearest atoms' distances, Å": {"Ti": [2.17, 2.17], "N": [2.2, 2.22, 2.39, 2.4], "Ta": [2.31, 2.32]}}, "G": {"energy, eV": null, "form": "The guest is on a site of N, 0.13 Å from its centre. Site with no atom of its own within 0.7 Å: N (3.1 Å from the guest). An atom of N (2.4 Å from the guest) lies off the sites, or shares one. An atom of N (3.8 Å from the guest) lies off the sites, or shares one.", "guest's nearest atoms' distances, Å": {"Ti": [2.36, 2.51, 2.57], "N": [2.38, 2.92, 2.93, 2.96, 3.0, 3.01, 3.03], "Ta": [2.43, 2.44, 2.45]}}}, "hops": [{"from": "A", "to": "B", "in which": "an atom of N moves 0.93 Å", "top, eV": 0.97}, {"from": "B", "to": "C", "in which": "an atom of N moves 1.06 Å", "top, eV": 1.17}, {"from": "D", "to": "E", "top, eV": null, "note": "No saddle was shown to join these forms. The path is a learned potential's or a straight one, which DFT checked only by single points."}, {"from": "E", "to": "F", "in which": "the guest moves 1.72 Å and an atom of N moves 1.61 Å", "top, eV": 2.39}, {"from": "F", "to": "E", "in which": "the guest moves 1.72 Å and an atom of N moves 1.61 Å", "top, eV": 2.39}, {"from": "E", "to": "D", "top, eV": null, "note": "No saddle was shown to join these forms. The path is a learned potential's or a straight one, which DFT checked only by single points."}, {"from": "C", "to": "G", "top, eV": null, "note": "No saddle was shown to join these forms. The path is a learned potential's or a straight one, which DFT checked only by single points."}, {"from": "G", "to": "C", "top, eV": null, "note": "No saddle was shown to join these forms. The path is a learned potential's or a straight one, which DFT checked only by single points."}, {"from": "C", "to": "B", "in which": "an atom of N moves 1.06 Å", "top, eV": 1.17}, {"from": "B", "to": "A", "in which": "an atom of N moves 0.93 Å", "top, eV": 0.97}]}, "notes_on_the_results": {"doubts": ["In r²SCAN, vacancies of all its elements, in the crystal's own proportions, cost only -0.56 eV each. So the real crystal is probably full of them, and the ideal one may describe it poorly.", "The fixed cell holds 0.45 eV of strain with the lowest interstitial, and in a larger one its energy would probably be lower by half of that or more.", "The fixed cell holds 0.56 eV of strain with the highest saddle, and in a larger one its energy would probably be lower by half of that or more.", "The hop that limits travel in all three dimensions has no final energy, so that barrier is rougher.", "At a limiting saddle it's mostly the host's atoms that move, so its prefactor assumes a quantum of 20 meV for them.", "The barrier of a further direction rests on a hop that DFT checked only by single points, as no descent from a saddle confirmed it. No path was found without that hop."]}, "run_times": ["a perfect crystal, relaxed in r²SCAN in VASP, 4 runs (1 to 8 atoms): 60 to 2,772 s each on 32 vCPUs (AMD EPYC, Intel Xeon).", "a perfect crystal, relaxed in PBEsol in VASP, 3 runs (1 to 8 atoms): 65 to 1,221 s each on 32 vCPUs (AMD EPYC, Intel Xeon).", "a perfect crystal, relaxed in RPBE in VASP, 3 runs (1 to 8 atoms): 53 to 1,261 s each on 32 vCPUs (AMD EPYC).", "a perfect crystal, relaxed in r²SCAN+rVV10 in VASP, 3 runs (1 to 8 atoms): 73 to 1,289 s each on 32 vCPUs (AMD EPYC).", "a reference gas, relaxed in r²SCAN in VASP, with its vibrations, 4 runs (2 atoms): 197 to 351 s each on 16 vCPUs (AMD EPYC).", "a reference gas, relaxed in PBEsol in VASP, with its vibrations, 4 runs (2 atoms): 118 to 195 s each on 16 vCPUs (AMD EPYC).", "a reference gas, relaxed in RPBE in VASP, with its vibrations, 4 runs (2 atoms): 90 to 185 s each on 16 vCPUs (AMD EPYC).", "a reference gas, relaxed in r²SCAN+rVV10 in VASP, with its vibrations, 4 runs (2 atoms): 550 to 1,448 s each on 16 vCPUs (AMD EPYC).", "single points in r²SCAN and r²SCAN+rVV10 in VASP, with Bader charges by critic2, and r²SCAN's levels on the fine mesh, 5 runs (128 to 129 atoms): 5,234 to 12,233 s each on 32 vCPUs (AMD EPYC, Intel Xeon).", "a PBEsol single point in VASP, on the coarse mesh, 5 runs (128 to 129 atoms): 917 to 1,102 s each on 16 vCPUs (AMD EPYC, Intel Xeon).", "a RPBE single point in VASP, on the coarse mesh, 5 runs (128 to 129 atoms): 895 to 1,567 s each on 16 vCPUs (AMD EPYC, Intel Xeon).", "a search for forms and paths with the learned potential PET-OMat-S 1.0, which only proposes structures (129 atoms): 1,451 s on 8 vCPUs (Intel Xeon).", "a search for forms and paths with the learned potential PET-MAD-S 1.6, which only proposes structures (129 atoms): 6,328 s on 8 vCPUs (AMD EPYC).", "the choice of the next runs, with any further paths from the learned potential PET-OMat-S 1.0, 15 runs: 5 to 39 s each on 4 vCPUs (AMD EPYC, Intel Xeon).", "a r²SCAN single point in VASP, to screen a proposed structure, 108 runs (129 atoms): 697 to 1,892 s each on 16 vCPUs (AMD EPYC, Intel Xeon).", "a r²SCAN relaxation in VASP, with the guest's force constants, 12 runs (129 atoms): 2,353 to 8,417 s each on 32 vCPUs (AMD EPYC, Intel Xeon).", "a r²SCAN search for a saddle in VASP, with the guest's force constants and a descent to its ends, 9 runs (129 atoms): 4,333 to 20,274 s each on 32 vCPUs (AMD EPYC, Intel Xeon).", "a r²SCAN search for a saddle in VASP, from an elastic band, with the guest's force constants and a descent to its ends, 3 runs (129 atoms): 7,715 to 9,901 s each on 32 vCPUs (AMD EPYC, Intel Xeon).", "the choice of the next runs, with any further paths from the learned potential PET-OMat-S 1.0, 5 runs: 4 to 260 s each on 16 vCPUs (AMD EPYC 9755, Intel Xeon 6975P-C).", "PBEsol single points in VASP, with and without spin, 2 runs (129 atoms): 2,451 to 2,846 s each on 16 vCPUs (AMD EPYC)."]}